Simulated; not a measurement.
{"material": "amorphous La₆₂Si₂₀Al₁₈ oxide", "family": "silicate, aluminate and oxynitride glasses", "design": {"Al": 18, "Mg": 0, "Sr": 0, "La": 62, "Y": 0, "Sc": 0, "Ta": 0, "Ti": 0, "nitrogen": 0}, "nominal_atomic_percent": {"La": 23.85, "Si": 7.69, "Al": 6.92, "O": 61.54}, "method": "One small cell of this glass, which a learned potential quenched from the melt. r²SCAN in the DFT code relaxed the atoms without spin, in a cell whose volume the potential had set, and HSE06 was run on the result. A gap lies between a cell's highest filled and lowest empty levels at Γ, so tail and defect states count. The formation energy is from the elements' crystals and O₂ and N₂ molecules, with no correction. The quench is many orders of magnitude faster than any real melt's, and the glass has no hydrogen or pores, so a deposited film may be denser or lighter. This composition may crystallise or unmix when it is really melted.", "check_against_measurements": "None of these values has been checked against measurements.", "atoms_in_the_cell": {"Al": 6, "La": 18, "O": 48, "Si": 6}, "shows_crystalline_order": false, "formation_energy_ev_per_atom": -3.457, "r2scan_gap_ev": 4.295, "hse06_gap_ev": 5.39, "relaxation": {"converged": true, "steps": 12, "energy_change_ev": -0.146, "largest_force_left_ev_per_angstrom": 0.037}, "structure_from_the_learned_potential": {"cubic_cell_side_angstrom": 10.568, "positions_angstrom": {"Al": [[2.037, 3.804, 10.299], [5.871, 0.873, 4.593], [8.769, 7.316, 9.861], [10.544, 2.166, 1.393], [0.565, 7.881, 4.539], [1.891, 2.933, 3.443]], "La": [[1.872, 4.687, 6.389], [7.083, 1.716, 7.701], [9.818, 4.078, 8.814], [9.262, 3.183, 4.783], [0.012, 5.818, 2.152], [10.136, 0.107, 9.625], [3.585, 8.133, 5.959], [2.022, 9.836, 2.145], [7.855, 6.65, 4.969], [3.478, 6.191, 2.633], [2.559, 6.958, 9.874], [6.229, 9.258, 9.991], [0.882, 0.638, 6.138], [5.817, 5.584, 8.092], [5.222, 3.98, 4.977], [4.59, 1.853, 1.53], [8.805, 9.981, 3.093], [6.726, 5.801, 1.308]], "O": [[9.09, 5.996, 0.424], [4.093, 8.663, 8.869], [6.731, 1.206, 10.296], [10.147, 4.338, 6.615], [6.516, 8.273, 1.866], [5.982, 7.759, 6.599], [1.962, 9.971, 9.805], [0.267, 3.316, 2.696], [4.161, 0.757, 8.897], [7.065, 7.007, 9.514], [7.743, 9.07, 5.2], [7.467, 3.62, 9.441], [6.986, 2.036, 5.321], [5.744, 5.686, 3.46], [0.704, 2.664, 10.425], [3.078, 4.191, 3.771], [2.376, 1.688, 2.28], [5.016, 3.038, 7.717], [9.385, 1.762, 8.075], [4.05, 5.673, 6.508], [4.282, 8.578, 3.509], [7.123, 9.894, 7.804], [3.583, 3.001, 9.989], [8.726, 8.991, 10.379], [8.744, 5.149, 3.504], [9.665, 0.891, 4.509], [1.785, 6.635, 4.356], [4.532, 9.985, 1.313], [4.702, 1.932, 3.886], [2.056, 4.934, 1.062], [6.297, 10.503, 3.139], [5.458, 10.265, 5.842], [1.615, 4.869, 8.95], [10.54, 0.385, 1.545], [7.077, 4.923, 6.322], [1.262, 2.67, 5.056], [1.698, 7.312, 7.443], [4.578, 6.283, 0.329], [10.124, 7.43, 5.934], [10.516, 9.392, 7.675], [2.412, 2.424, 7.6], [1.435, 9.412, 4.545], [9.879, 6.947, 8.56], [8.862, 2.372, 0.833], [2.709, 10.026, 7.135], [1.835, 7.674, 1.385], [9.893, 7.912, 3.287], [6.418, 3.361, 1.298]], "Si": [[0.13, 7.798, 7.423], [5.393, 9.243, 2.527], [3.151, 10.006, 8.69], [6.642, 9.243, 6.384], [3.749, 2.329, 8.473], [7.397, 2.632, 0.205]]}}, "structure_relaxed_by_dft": {"cubic_cell_side_angstrom": 10.568, "positions_angstrom": {"Al": [[1.899, 3.766, 10.24], [5.862, 0.845, 4.581], [8.776, 7.381, 9.831], [10.468, 2.176, 1.409], [0.724, 7.967, 4.523], [1.835, 2.936, 3.464]], "La": [[1.847, 4.78, 6.305], [7.029, 1.768, 7.697], [9.715, 4.19, 8.636], [9.252, 3.102, 4.72], [10.557, 5.842, 2.14], [10.147, 0.208, 9.585], [3.672, 8.141, 5.93], [1.983, 9.811, 2.07], [8.199, 6.489, 5.384], [3.467, 6.135, 2.611], [2.557, 6.879, 9.883], [6.26, 9.278, 9.972], [0.976, 0.634, 6.119], [5.71, 5.576, 8.204], [5.224, 3.965, 4.991], [4.517, 1.85, 1.515], [8.791, 9.917, 3.092], [6.754, 5.798, 1.359]], "O": [[9.168, 6.07, 0.382], [4.123, 8.63, 8.942], [6.772, 1.194, 10.299], [10.006, 4.671, 6.382], [6.494, 8.278, 1.77], [6.068, 7.717, 6.67], [1.975, 9.97, 9.817], [0.236, 3.343, 2.695], [4.18, 0.718, 8.905], [7.069, 7.033, 9.551], [7.826, 8.947, 5.221], [7.49, 3.621, 9.528], [6.983, 2.02, 5.293], [5.619, 5.555, 3.392], [0.528, 2.672, 10.395], [3.018, 4.175, 3.857], [2.333, 1.704, 2.305], [4.928, 3.022, 7.743], [9.365, 1.936, 7.898], [4.036, 5.707, 6.553], [4.333, 8.48, 3.478], [7.192, 9.925, 7.773], [3.438, 2.939, 9.972], [8.767, 9.055, 10.343], [8.697, 5.239, 3.54], [9.702, 0.823, 4.46], [1.893, 6.669, 4.471], [4.503, 9.995, 1.343], [4.687, 1.906, 3.888], [1.981, 4.924, 0.981], [6.318, 10.442, 3.159], [5.518, 10.184, 5.809], [1.507, 4.804, 8.854], [10.515, 0.39, 1.491], [7.053, 4.774, 6.561], [1.144, 2.733, 5.077], [1.723, 7.349, 7.529], [4.605, 6.14, 0.3], [10.277, 7.62, 5.917], [0.016, 9.491, 7.704], [2.349, 2.276, 7.579], [1.636, 9.459, 4.541], [9.792, 7.029, 8.434], [8.745, 2.382, 1.063], [2.773, 9.967, 7.149], [1.872, 7.628, 1.379], [10.127, 7.997, 3.217], [6.32, 3.344, 1.3]], "Si": [[0.2, 7.906, 7.446], [5.394, 9.218, 2.509], [3.177, 9.956, 8.714], [6.722, 9.193, 6.383], [3.678, 2.265, 8.473], [7.365, 2.626, 0.272]]}}, "run_times": ["a learned potential's quench at 7 K/ps in LAMMPS, 4 melts to a run, 4 runs (398 to 403 atoms): 3,754 to 3,814 s each on 4 vCPUs (AMD EPYC).", "a learned potential's quench of 6 small cells in LAMMPS (78 atoms): 210 s on 4 vCPUs (AMD EPYC).", "r²SCAN relaxation, 6 runs (78 atoms): 32 to 100 s each on 16 vCPUs (AMD EPYC, Intel Xeon).", "r²SCAN single point, 6 runs (78 atoms): 8 to 29 s each on 16 vCPUs (AMD EPYC, Intel Xeon).", "HSE06 single point, 6 runs (78 atoms): 18 to 83 s each on 16 vCPUs (AMD EPYC, Intel Xeon)."]}